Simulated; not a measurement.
{"formula": "CaPt2Zn3", "space_group": "P6/mmm", "property": "Bader charges", "method": {"name": "r²SCAN, with Bader's analysis of the density", "program": "our DFT code", "known_error": "In our tests on over 100 crystals, our DFT code's and VASP's mean charges of an element differed by 0.01 e in the median, and by about 0.3 e at most, in perchlorates, where our DFT code's match a calculation with all the electrons."}, "notes": ["Sites are numbered by element in the order of the structure's list, and are given only where an element's atoms differ by 0.05 e or more.", "A Bader charge is not an oxidation state: in a salt it's usually smaller, and in an alloy it also counts how the atoms share the space.", "Our own script averages the atoms' charges, and gives any maximum of the density on a bond between two like atoms of a non-metal or metalloid to those atoms.", "Electrons between the atoms, as in an electride, count as an atom's unless the density has a maximum there.", "The values leave out spin–orbit coupling."], "values": {"mean_charges_e": {"Ca": 1.45, "Pt": -1.17, "Zn": 0.3}, "charges_of_unlike_sites_e": {"Ca1": 1.41, "Ca2": 1.47}, "mean_basin_volumes_Å3": {"Ca": 13.6, "Pt": 23.8, "Zn": 14.8}}, "structure": {"cell": {"a": 9.327, "c": 4.2}, "sites": [["Ca", "1a", 0, 0, 0], ["Ca", "2d", "1/3", "2/3", 0.5], ["Pt", "6l", 0.1866, 0.3732, 0], ["Zn", "3f", 0.5, 0, 0], ["Zn", "6k", 0.2874, 0, 0.5]], "relaxed_in": "r²SCAN", "starting_structure": "a guess, made by putting other elements into another crystal's structure, and relaxing or resizing it with learned potentials"}, "ground_state": {"method": "r²SCAN", "program": "our DFT code", "energy_above_hull_meV_per_atom": 0, "magnetic_order": "none"}, "run_times": {"this_property": ["Our DFT code, r²SCAN single point with Bader charges (18 atoms, 324 k-points): 81 s on 4 vCPUs (AMD EPYC)."]}}